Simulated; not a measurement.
{"series": "Thermal ALD on Mo(110) from MoOCl4", "what_changes": "the co-reactant", "about": "These values are gathered from the members' own records, and the series may have further members that aren't given here. A pair of members is compared in the methods that have both. The methods disagree on it if two put it in opposite orders, each by more than any stated margin, and it's otherwise too close to tell if one is within that margin. Signs are counted likewise. A percentage is null where the mean size is within the margin. Agreement between methods doesn't show that they're right.", "quantities": [{"quantity": "the lowest temperature at which the film grows, limited or not, in K", "methods_and_checks": ["Our own mean-field simulations of thermal ALD on one face of the film, every 25 °C from 50 to 650 °C, with rate constants from plane-wave DFT: rev-vdW-DF2's structures and vibrations, and each functional's single points. Doses are 10 Pa of the precursor for 2 s and 100 Pa of each co-reactant for 10 s. optB88-vdW is close kin to rev-vdW-DF2, and RPBE has no dispersion, which can give a molecule a false barrier to landing. The model has only the film's own surface and buries free carbon only where a quantity says so, so it can miss the decomposition that ends a real window. It assumes that by-products never return, so that an uphill cycle can run, that a dose of Si or B limits itself, and that just one layer of a compound film can react in a cycle, and mixes freely. It also assumes that H and a co-reactant's own species don't crowd the precursor's, though in DFT's layers they do. Many windows rest on that, so a note gives rev-vdW-DF2's value with shared crowding where it differs. Each cycle has its own list of steps, whose choice can change a carbon-bearing precursor's growth hundreds of times, and decide whether there is any. A full layer can jam, since a step's products need their whole size in it, which can give a false lack of growth. Growth can be very sensitive to those sizes: making one residue 7% smaller cut one cycle's a hundredfold, and giving fragments that differ only in H their own sizes, in place of one, moved some onsets by over 200 K, in several functionals alike. Growth counts as the film's where it's near its composition, the precursor doesn't go on depositing with its residues, and no one foreign solid stays favoured, with over one atom a nm² of its foreign elements on the face, through all the doses (in unlimited growth, the precursor's) of the last cycle, or of most of the last ones where they swing. One usually is after some dose, so a real film may be impure. Growth doesn't count as self-limited where a longer dose of the precursor, or of a co-reactant with Al or Zn, was found to raise the deposit steeply, to several layers. All four functionals put every checked deposition from a halide, a carbonyl or RuO4 too far uphill, by about half of its enthalpy's mean size, so a lack of growth, or etching, may be false even where they agree. This model missed our pass mark against published processes (70% of each outcome right, and temperatures within 50 K, better than guessing their median and 75% in order). So did an earlier version, whose cases guided its changes. It ran at its own doses, on flat faces, and is fitted to no case, but wasn't built blind to any. Growth counted, self-limited or not, at any temperature that the paper tried, unless one foreign solid stayed favoured. The figures are rev-vdW-DF2's. Its new cases are too few for a pass. Of 6 processes that grew the metal, it grew it in 3, but all of those are just old cases with one more dose. In 6 that grew an oxide or a nitride, it grew no metal, but nothing else either. For 7 precursors, its temperatures of decomposition were a mean 219 K from the published ones (42% of the absolute temperature; +162 K with its sign), or 120 K (23%; +40 K) if their carbon can become graphite, against 85 K for guessing their median. Many of the published ones are only upper bounds, and one is disputed. On the old cases, which are no test of the changes, it grew the metal in 19 of the 24 that did (RPBE in 4, and rev-vdW-DF2 in 2 if every adsorbate crowds every other), and wrongly in 3 of the 11 that didn't. It was off by 78 K (16%; +58 K) in 18 lowest reported temperatures of growth, against 47 K for guessing, and by 267 K (50%; +255 K) in 8 of decomposition, or 126 K (24%; +37 K) with graphite, against 86 K. Temperatures outside 50 to 650 °C count as those ends, and without graphite 9 of the 15 precursors didn't decompose below 650 °C. Most of the processes that grew the metal burn the ligands of Ru, Rh or Ir, and none confirms the model's growth from a chloride, or of a silicide or an aluminide. The model also missed our pass mark on published processes for Co, Cu, Ni, Pt, W and four nitrides, with no silicide or aluminide among them. They were listed beforehand, but the model was then changed after runs on closely related cycles, and a few weren't calculated. In rev-vdW-DF2 it grew the metal in 13 of 15 that did (7 if every adsorbate crowds every other, and 4 in RPBE), though two of those were only a Cu precursor's own decomposition. The count stayed at 13 until more of nitrogen's steps were added, which made it 14, but that came after these results had been seen, so the gain is no test. It grew the metal in just 2 of 12 more that had been set aside as poorer tests. It grew a conducting nitride in 2 of 10 that did, and only from 450 °C. Of 28 that gave an oxide, another nitride or nothing, it wrongly grew the conductor in 11 (4 with that crowding), and nothing in 14. With O₂ or O₃ as the only co-reactant, all 12 processes of Co, Cu, Ni and W really gave oxides, but it gave the metal in 7. It was off by a mean 122 K (23% of the absolute temperature; +89 K with its sign) in 11 lowest reported temperatures of growth, most of all on the nitrides, against 79 K for guessing their median. In 11 temperatures of decomposition, many only bounds and none on Cu or Ni, it was off by 264 K (51%; +264 K), or 135 K (26%; +84 K) with graphite, against 66 K. Those figures count as 650 °C the 2 that didn't grow below that, and the 7 that didn't decompose (1 with graphite)."], "members": [{"member": "(CH3)2NNH2", "note": "None up to 923 K in rev-vdW-DF2, r²SCAN+rVV10, optB88-vdW and RPBE. Near or below the simulated amounts of O*, DFT's layers rebuild the face or react, so their saturation is unsure, and a real face may go on reacting."}, {"member": "(CH3)3CNH2", "note": "None up to 923 K in rev-vdW-DF2, r²SCAN+rVV10, optB88-vdW and RPBE. Near or below the simulated amounts of O*, DFT's layers rebuild the face or react, so their saturation is unsure, and a real face may go on reacting."}, {"member": "Al(CH3)3", "note": "None up to 923 K in rev-vdW-DF2, r²SCAN+rVV10, optB88-vdW and RPBE. Near or below the simulated amounts of O*, DFT's layers rebuild the face or react, so their saturation is unsure, and a real face may go on reacting."}, {"member": "AlH3(N(CH3)3)", "note": "None up to 923 K in rev-vdW-DF2, r²SCAN+rVV10, optB88-vdW and RPBE. The cycles already deposit from 348 K in rev-vdW-DF2 (solid Al2O3) and 373 K in RPBE (solid Al2O3), and only the favouring of that solid keeps this from counting. How much of it would form wasn't calculated. AlCl or AlCl3 or MoOCl3 leaves as fast as its vapour pressure in the model allows at 275 °C in r²SCAN+rVV10; 50 °C in optB88-vdW. That rate is an upper bound, and the pressure can be several powers of ten off, so any etching, onset or end of growth there is unsure. Near or below the simulated amounts of O*, DFT's layers rebuild the face or react, so their saturation is unsure, and a real face may go on reacting."}, {"member": "B2H6", "note": "None up to 923 K in rev-vdW-DF2, r²SCAN+rVV10, optB88-vdW and RPBE. MoOCl3 leaves as fast as its vapour pressure in the model allows at 50 °C in optB88-vdW. That rate is an upper bound, and the pressure can be several powers of ten off, so any etching, onset or end of growth there is unsure. Near or below the simulated amounts of O*, DFT's layers rebuild the face or react, so their saturation is unsure, and a real face may go on reacting."}, {"member": "CH3CH(CH3)OH", "note": "None up to 923 K in rev-vdW-DF2, r²SCAN+rVV10, optB88-vdW and RPBE. Near or below the simulated amounts of O*, DFT's layers rebuild the face or react, so their saturation is unsure, and a real face may go on reacting."}, {"member": "CH3CH2I and then H2", "note": "None up to 923 K in rev-vdW-DF2, r²SCAN+rVV10, optB88-vdW and RPBE. Near or below the simulated amounts of O*, DFT's layers rebuild the face or react, so their saturation is unsure, and a real face may go on reacting."}, {"member": "CH3CH2OH", "note": "None up to 923 K in rev-vdW-DF2, r²SCAN+rVV10, optB88-vdW and RPBE. Near or below the simulated amounts of O*, DFT's layers rebuild the face or react, so their saturation is unsure, and a real face may go on reacting."}, {"member": "CH3OH", "note": "None up to 923 K in rev-vdW-DF2, r²SCAN+rVV10, optB88-vdW and RPBE. Near or below the simulated amounts of O*, DFT's layers rebuild the face or react, so their saturation is unsure, and a real face may go on reacting."}, {"member": "CO", "note": "None up to 923 K in RPBE. At 525 °C rev-vdW-DF2 favours solid MoO2 after MoOCl4, by 0.55 eV an atom; and C after CO, by 0.55 eV an atom. The model keeps such atoms on top, for another dose to remove, so a real film may be less pure, or that solid. Near or below the simulated amounts of O*, DFT's layers rebuild the face or react, so their saturation is unsure, and a real face may go on reacting.", "rev-vdW-DF2": 798.0, "r²SCAN+rVV10": 873.0, "optB88-vdW": 798.0}, {"member": "H2", "note": "None up to 923 K in rev-vdW-DF2, r²SCAN+rVV10, optB88-vdW and RPBE. Near or below the simulated amounts of O*, DFT's layers rebuild the face or react, so their saturation is unsure, and a real face may go on reacting."}, {"member": "H2O", "note": "None up to 923 K in rev-vdW-DF2, r²SCAN+rVV10, optB88-vdW and RPBE. Near or below the simulated amounts of O*, DFT's layers rebuild the face or react, so their saturation is unsure, and a real face may go on reacting."}, {"member": "HCHO", "note": "None up to 923 K in rev-vdW-DF2, r²SCAN+rVV10, optB88-vdW and RPBE. Near or below the simulated amounts of O*, DFT's layers rebuild the face or react, so their saturation is unsure, and a real face may go on reacting."}, {"member": "HCOOH", "note": "None up to 923 K in rev-vdW-DF2, r²SCAN+rVV10, optB88-vdW and RPBE. Near or below the simulated amounts of O*, DFT's layers rebuild the face or react, so their saturation is unsure, and a real face may go on reacting."}, {"member": "HI and then H2", "note": "None up to 923 K in rev-vdW-DF2, r²SCAN+rVV10, optB88-vdW and RPBE. Near or below the simulated amounts of O*, DFT's layers rebuild the face or react, so their saturation is unsure, and a real face may go on reacting."}, {"member": "N2H4", "note": "None up to 923 K in rev-vdW-DF2, r²SCAN+rVV10, optB88-vdW and RPBE. Near or below the simulated amounts of NH*, N* and O*, DFT's layers rebuild the face or react, so their saturation is unsure, and a real face may go on reacting."}, {"member": "NH3", "note": "None up to 923 K in rev-vdW-DF2, r²SCAN+rVV10, optB88-vdW and RPBE. Near or below the simulated amounts of O*, DFT's layers rebuild the face or react, so their saturation is unsure, and a real face may go on reacting."}, {"member": "NH3 and then H2", "note": "None up to 923 K in rev-vdW-DF2, r²SCAN+rVV10, optB88-vdW and RPBE. Near or below the simulated amounts of O*, DFT's layers rebuild the face or react, so their saturation is unsure, and a real face may go on reacting."}, {"member": "O2", "note": "None up to 923 K in rev-vdW-DF2, r²SCAN+rVV10, optB88-vdW and RPBE. Near or below the simulated amounts of O*, DFT's layers rebuild the face or react, so their saturation is unsure, and a real face may go on reacting."}, {"member": "O2 and then CH3OH", "note": "None up to 923 K in rev-vdW-DF2, r²SCAN+rVV10, optB88-vdW and RPBE. Near or below the simulated amounts of O*, DFT's layers rebuild the face or react, so their saturation is unsure, and a real face may go on reacting."}, {"member": "O2 and then H2", "note": "None up to 923 K in rev-vdW-DF2, r²SCAN+rVV10, optB88-vdW and RPBE. Near or below the simulated amounts of O*, DFT's layers rebuild the face or react, so their saturation is unsure, and a real face may go on reacting."}, {"member": "O2 and then NH3", "note": "None up to 923 K in rev-vdW-DF2, r²SCAN+rVV10, optB88-vdW and RPBE. Near or below the simulated amounts of O*, DFT's layers rebuild the face or react, so their saturation is unsure, and a real face may go on reacting."}, {"member": "Si2H6", "note": "None up to 923 K in rev-vdW-DF2, r²SCAN+rVV10 and optB88-vdW. The cycles already deposit from 823 K in rev-vdW-DF2 (solid SiO2) and 848 K in optB88-vdW (solid SiO2), and only the favouring of that solid keeps this from counting. How much of it would form wasn't calculated. MoOCl3 or SiO leaves as fast as its vapour pressure in the model allows at 550 to 650 °C in rev-vdW-DF2; 50 and 550 to 650 °C in optB88-vdW; 425 to 525 °C in RPBE. That rate is an upper bound, and the pressure can be several powers of ten off, so any etching, onset or end of growth there is unsure. Near or below the simulated amounts of O*, DFT's layers rebuild the face or react, so their saturation is unsure, and a real face may go on reacting.", "RPBE": 773.0}, {"member": "SiH(CH3)3", "note": "None up to 923 K in r²SCAN+rVV10 and RPBE. With shared crowding, none. The cycles already deposit from 773 K in rev-vdW-DF2 (solid SiO2) and 798 K in optB88-vdW (solid SiO2), and only the favouring of that solid keeps this from counting. How much of it would form wasn't calculated. SiO leaves as fast as its vapour pressure in the model allows at 550 to 650 °C in rev-vdW-DF2; 550 to 650 °C in optB88-vdW. That rate is an upper bound, and the pressure can be several powers of ten off, so any etching, onset or end of growth there is unsure. Near or below the simulated amounts of C* and O*, DFT's layers rebuild the face or react, so their saturation is unsure, and a real face may go on reacting.", "rev-vdW-DF2": 873.0, "optB88-vdW": 873.0}, {"member": "SiH4", "note": "None up to 923 K in rev-vdW-DF2, r²SCAN+rVV10 and optB88-vdW. MoOCl3 or SiO leaves as fast as its vapour pressure in the model allows at 50 °C in optB88-vdW; 525 °C in RPBE. That rate is an upper bound, and the pressure can be several powers of ten off, so any etching, onset or end of growth there is unsure. Near or below the simulated amounts of O*, DFT's layers rebuild the face or react, so their saturation is unsure, and a real face may go on reacting.", "RPBE": 798.0}, {"member": "Zn(C2H5)2", "note": "None up to 923 K in rev-vdW-DF2, r²SCAN+rVV10, optB88-vdW and RPBE. Near or below the simulated amounts of O*, DFT's layers rebuild the face or react, so their saturation is unsure, and a real face may go on reacting."}, {"member": "chd", "note": "None up to 923 K in rev-vdW-DF2, r²SCAN+rVV10, optB88-vdW and RPBE. Near or below the simulated amounts of O*, DFT's layers rebuild the face or react, so their saturation is unsure, and a real face may go on reacting."}], "agreement": {"margin": 25.0, "all methods but RPBE": {"on_each_member's_sign": {"agree": 2, "disagree": 0}, "on_each_pair's_order": {"agree": 1, "disagree": 0}}, "all methods": {"on_each_member's_sign": {"agree": 2, "disagree": 0}, "on_each_pair's_order": {"agree": 1, "disagree": 0}}, "optB88-vdW against rev-vdW-DF2": {"on_each_member's_sign": {"agree": 2, "disagree": 0}, "on_each_pair's_order": {"agree": 1, "disagree": 0}, "mean_difference": 0.0, "mean_absolute_difference_as_percent_of_the_mean_size": 0.0, "mean_absolute_difference_in_changes_between_members_as_percent_of_their_mean_size": 0.0}}}, {"quantity": "the width of the film's window of self-limited growth up to 400 °C, in K (25 for each temperature in it)", "methods_and_checks": ["Our own mean-field simulations of thermal ALD on one face of the film, every 25 °C from 50 to 650 °C, with rate constants from plane-wave DFT: rev-vdW-DF2's structures and vibrations, and each functional's single points. Doses are 10 Pa of the precursor for 2 s and 100 Pa of each co-reactant for 10 s. optB88-vdW is close kin to rev-vdW-DF2, and RPBE has no dispersion, which can give a molecule a false barrier to landing. The model has only the film's own surface and buries free carbon only where a quantity says so, so it can miss the decomposition that ends a real window. It assumes that by-products never return, so that an uphill cycle can run, that a dose of Si or B limits itself, and that just one layer of a compound film can react in a cycle, and mixes freely. It also assumes that H and a co-reactant's own species don't crowd the precursor's, though in DFT's layers they do. Many windows rest on that, so a note gives rev-vdW-DF2's value with shared crowding where it differs. Each cycle has its own list of steps, whose choice can change a carbon-bearing precursor's growth hundreds of times, and decide whether there is any. A full layer can jam, since a step's products need their whole size in it, which can give a false lack of growth. Growth can be very sensitive to those sizes: making one residue 7% smaller cut one cycle's a hundredfold, and giving fragments that differ only in H their own sizes, in place of one, moved some onsets by over 200 K, in several functionals alike. Growth counts as the film's where it's near its composition, the precursor doesn't go on depositing with its residues, and no one foreign solid stays favoured, with over one atom a nm² of its foreign elements on the face, through all the doses (in unlimited growth, the precursor's) of the last cycle, or of most of the last ones where they swing. One usually is after some dose, so a real film may be impure. Growth doesn't count as self-limited where a longer dose of the precursor, or of a co-reactant with Al or Zn, was found to raise the deposit steeply, to several layers. All four functionals put every checked deposition from a halide, a carbonyl or RuO4 too far uphill, by about half of its enthalpy's mean size, so a lack of growth, or etching, may be false even where they agree. This model missed our pass mark against published processes (70% of each outcome right, and temperatures within 50 K, better than guessing their median and 75% in order). So did an earlier version, whose cases guided its changes. It ran at its own doses, on flat faces, and is fitted to no case, but wasn't built blind to any. Growth counted, self-limited or not, at any temperature that the paper tried, unless one foreign solid stayed favoured. The figures are rev-vdW-DF2's. Its new cases are too few for a pass. Of 6 processes that grew the metal, it grew it in 3, but all of those are just old cases with one more dose. In 6 that grew an oxide or a nitride, it grew no metal, but nothing else either. For 7 precursors, its temperatures of decomposition were a mean 219 K from the published ones (42% of the absolute temperature; +162 K with its sign), or 120 K (23%; +40 K) if their carbon can become graphite, against 85 K for guessing their median. Many of the published ones are only upper bounds, and one is disputed. On the old cases, which are no test of the changes, it grew the metal in 19 of the 24 that did (RPBE in 4, and rev-vdW-DF2 in 2 if every adsorbate crowds every other), and wrongly in 3 of the 11 that didn't. It was off by 78 K (16%; +58 K) in 18 lowest reported temperatures of growth, against 47 K for guessing, and by 267 K (50%; +255 K) in 8 of decomposition, or 126 K (24%; +37 K) with graphite, against 86 K. Temperatures outside 50 to 650 °C count as those ends, and without graphite 9 of the 15 precursors didn't decompose below 650 °C. Most of the processes that grew the metal burn the ligands of Ru, Rh or Ir, and none confirms the model's growth from a chloride, or of a silicide or an aluminide. The model also missed our pass mark on published processes for Co, Cu, Ni, Pt, W and four nitrides, with no silicide or aluminide among them. They were listed beforehand, but the model was then changed after runs on closely related cycles, and a few weren't calculated. In rev-vdW-DF2 it grew the metal in 13 of 15 that did (7 if every adsorbate crowds every other, and 4 in RPBE), though two of those were only a Cu precursor's own decomposition. The count stayed at 13 until more of nitrogen's steps were added, which made it 14, but that came after these results had been seen, so the gain is no test. It grew the metal in just 2 of 12 more that had been set aside as poorer tests. It grew a conducting nitride in 2 of 10 that did, and only from 450 °C. Of 28 that gave an oxide, another nitride or nothing, it wrongly grew the conductor in 11 (4 with that crowding), and nothing in 14. With O₂ or O₃ as the only co-reactant, all 12 processes of Co, Cu, Ni and W really gave oxides, but it gave the metal in 7. It was off by a mean 122 K (23% of the absolute temperature; +89 K with its sign) in 11 lowest reported temperatures of growth, most of all on the nitrides, against 79 K for guessing their median. In 11 temperatures of decomposition, many only bounds and none on Cu or Ni, it was off by 264 K (51%; +264 K), or 135 K (26%; +84 K) with graphite, against 66 K. Those figures count as 650 °C the 2 that didn't grow below that, and the 7 that didn't decompose (1 with graphite)."], "members": [{"member": "(CH3)2NNH2", "note": "Near or below the simulated amounts of O*, DFT's layers rebuild the face or react, so their saturation is unsure, and a real face may go on reacting.", "rev-vdW-DF2": 0.0, "r²SCAN+rVV10": 0.0, "optB88-vdW": 0.0, "RPBE": 0.0}, {"member": "(CH3)3CNH2", "note": "Near or below the simulated amounts of O*, DFT's layers rebuild the face or react, so their saturation is unsure, and a real face may go on reacting.", "rev-vdW-DF2": 0.0, "r²SCAN+rVV10": 0.0, "optB88-vdW": 0.0, "RPBE": 0.0}, {"member": "Al(CH3)3", "note": "Near or below the simulated amounts of O*, DFT's layers rebuild the face or react, so their saturation is unsure, and a real face may go on reacting.", "rev-vdW-DF2": 0.0, "r²SCAN+rVV10": 0.0, "optB88-vdW": 0.0, "RPBE": 0.0}, {"member": "AlH3(N(CH3)3)", "note": "AlCl or AlCl3 or MoOCl3 leaves as fast as its vapour pressure in the model allows at 275 °C in r²SCAN+rVV10; 50 °C in optB88-vdW. That rate is an upper bound, and the pressure can be several powers of ten off, so any etching, onset or end of growth there is unsure. Near or below the simulated amounts of O*, DFT's layers rebuild the face or react, so their saturation is unsure, and a real face may go on reacting.", "rev-vdW-DF2": 0.0, "r²SCAN+rVV10": 0.0, "optB88-vdW": 0.0, "RPBE": 0.0}, {"member": "B2H6", "note": "MoOCl3 leaves as fast as its vapour pressure in the model allows at 50 °C in optB88-vdW. That rate is an upper bound, and the pressure can be several powers of ten off, so any etching, onset or end of growth there is unsure. Near or below the simulated amounts of O*, DFT's layers rebuild the face or react, so their saturation is unsure, and a real face may go on reacting.", "rev-vdW-DF2": 0.0, "r²SCAN+rVV10": 0.0, "optB88-vdW": 0.0, "RPBE": 0.0}, {"member": "CH3CH(CH3)OH", "note": "Near or below the simulated amounts of O*, DFT's layers rebuild the face or react, so their saturation is unsure, and a real face may go on reacting.", "rev-vdW-DF2": 0.0, "r²SCAN+rVV10": 0.0, "optB88-vdW": 0.0, "RPBE": 0.0}, {"member": "CH3CH2I and then H2", "note": "Near or below the simulated amounts of O*, DFT's layers rebuild the face or react, so their saturation is unsure, and a real face may go on reacting.", "rev-vdW-DF2": 0.0, "r²SCAN+rVV10": 0.0, "optB88-vdW": 0.0, "RPBE": 0.0}, {"member": "CH3CH2OH", "note": "Near or below the simulated amounts of O*, DFT's layers rebuild the face or react, so their saturation is unsure, and a real face may go on reacting.", "rev-vdW-DF2": 0.0, "r²SCAN+rVV10": 0.0, "optB88-vdW": 0.0, "RPBE": 0.0}, {"member": "CH3OH", "note": "Near or below the simulated amounts of O*, DFT's layers rebuild the face or react, so their saturation is unsure, and a real face may go on reacting.", "rev-vdW-DF2": 0.0, "r²SCAN+rVV10": 0.0, "optB88-vdW": 0.0, "RPBE": 0.0}, {"member": "CO", "note": "Near or below the simulated amounts of O*, DFT's layers rebuild the face or react, so their saturation is unsure, and a real face may go on reacting.", "rev-vdW-DF2": 0.0, "r²SCAN+rVV10": 0.0, "optB88-vdW": 0.0, "RPBE": 0.0}, {"member": "H2", "note": "Near or below the simulated amounts of O*, DFT's layers rebuild the face or react, so their saturation is unsure, and a real face may go on reacting.", "rev-vdW-DF2": 0.0, "r²SCAN+rVV10": 0.0, "optB88-vdW": 0.0, "RPBE": 0.0}, {"member": "H2O", "note": "Near or below the simulated amounts of O*, DFT's layers rebuild the face or react, so their saturation is unsure, and a real face may go on reacting.", "rev-vdW-DF2": 0.0, "r²SCAN+rVV10": 0.0, "optB88-vdW": 0.0, "RPBE": 0.0}, {"member": "HCHO", "note": "Near or below the simulated amounts of O*, DFT's layers rebuild the face or react, so their saturation is unsure, and a real face may go on reacting.", "rev-vdW-DF2": 0.0, "r²SCAN+rVV10": 0.0, "optB88-vdW": 0.0, "RPBE": 0.0}, {"member": "HCOOH", "note": "Near or below the simulated amounts of O*, DFT's layers rebuild the face or react, so their saturation is unsure, and a real face may go on reacting.", "rev-vdW-DF2": 0.0, "r²SCAN+rVV10": 0.0, "optB88-vdW": 0.0, "RPBE": 0.0}, {"member": "HI and then H2", "note": "Near or below the simulated amounts of O*, DFT's layers rebuild the face or react, so their saturation is unsure, and a real face may go on reacting.", "rev-vdW-DF2": 0.0, "r²SCAN+rVV10": 0.0, "optB88-vdW": 0.0, "RPBE": 0.0}, {"member": "N2H4", "note": "Near or below the simulated amounts of NH*, N* and O*, DFT's layers rebuild the face or react, so their saturation is unsure, and a real face may go on reacting.", "rev-vdW-DF2": 0.0, "r²SCAN+rVV10": 0.0, "optB88-vdW": 0.0, "RPBE": 0.0}, {"member": "NH3", "note": "Near or below the simulated amounts of O*, DFT's layers rebuild the face or react, so their saturation is unsure, and a real face may go on reacting.", "rev-vdW-DF2": 0.0, "r²SCAN+rVV10": 0.0, "optB88-vdW": 0.0, "RPBE": 0.0}, {"member": "NH3 and then H2", "note": "Near or below the simulated amounts of O*, DFT's layers rebuild the face or react, so their saturation is unsure, and a real face may go on reacting.", "rev-vdW-DF2": 0.0, "r²SCAN+rVV10": 0.0, "optB88-vdW": 0.0, "RPBE": 0.0}, {"member": "O2", "note": "Near or below the simulated amounts of O*, DFT's layers rebuild the face or react, so their saturation is unsure, and a real face may go on reacting.", "rev-vdW-DF2": 0.0, "r²SCAN+rVV10": 0.0, "optB88-vdW": 0.0, "RPBE": 0.0}, {"member": "O2 and then CH3OH", "note": "Near or below the simulated amounts of O*, DFT's layers rebuild the face or react, so their saturation is unsure, and a real face may go on reacting.", "rev-vdW-DF2": 0.0, "r²SCAN+rVV10": 0.0, "optB88-vdW": 0.0, "RPBE": 0.0}, {"member": "O2 and then H2", "note": "Near or below the simulated amounts of O*, DFT's layers rebuild the face or react, so their saturation is unsure, and a real face may go on reacting.", "rev-vdW-DF2": 0.0, "r²SCAN+rVV10": 0.0, "optB88-vdW": 0.0, "RPBE": 0.0}, {"member": "O2 and then NH3", "note": "Near or below the simulated amounts of O*, DFT's layers rebuild the face or react, so their saturation is unsure, and a real face may go on reacting.", "rev-vdW-DF2": 0.0, "r²SCAN+rVV10": 0.0, "optB88-vdW": 0.0, "RPBE": 0.0}, {"member": "Si2H6", "note": "MoOCl3 or SiO leaves as fast as its vapour pressure in the model allows at 550 to 650 °C in rev-vdW-DF2; 50 and 550 to 650 °C in optB88-vdW; 425 to 525 °C in RPBE. That rate is an upper bound, and the pressure can be several powers of ten off, so any etching, onset or end of growth there is unsure. Near or below the simulated amounts of O*, DFT's layers rebuild the face or react, so their saturation is unsure, and a real face may go on reacting.", "rev-vdW-DF2": 0.0, "r²SCAN+rVV10": 0.0, "optB88-vdW": 0.0, "RPBE": 0.0}, {"member": "SiH(CH3)3", "note": "SiO leaves as fast as its vapour pressure in the model allows at 550 to 650 °C in rev-vdW-DF2; 550 to 650 °C in optB88-vdW. That rate is an upper bound, and the pressure can be several powers of ten off, so any etching, onset or end of growth there is unsure. Near or below the simulated amounts of C* and O*, DFT's layers rebuild the face or react, so their saturation is unsure, and a real face may go on reacting.", "rev-vdW-DF2": 0.0, "r²SCAN+rVV10": 0.0, "optB88-vdW": 0.0, "RPBE": 0.0}, {"member": "SiH4", "note": "MoOCl3 or SiO leaves as fast as its vapour pressure in the model allows at 50 °C in optB88-vdW; 525 °C in RPBE. That rate is an upper bound, and the pressure can be several powers of ten off, so any etching, onset or end of growth there is unsure. Near or below the simulated amounts of O*, DFT's layers rebuild the face or react, so their saturation is unsure, and a real face may go on reacting.", "rev-vdW-DF2": 0.0, "r²SCAN+rVV10": 0.0, "optB88-vdW": 0.0, "RPBE": 0.0}, {"member": "Zn(C2H5)2", "note": "Near or below the simulated amounts of O*, DFT's layers rebuild the face or react, so their saturation is unsure, and a real face may go on reacting.", "rev-vdW-DF2": 0.0, "r²SCAN+rVV10": 0.0, "optB88-vdW": 0.0, "RPBE": 0.0}, {"member": "chd", "note": "Near or below the simulated amounts of O*, DFT's layers rebuild the face or react, so their saturation is unsure, and a real face may go on reacting.", "rev-vdW-DF2": 0.0, "r²SCAN+rVV10": 0.0, "optB88-vdW": 0.0, "RPBE": 0.0}], "agreement": {"margin": 25.0, "all methods but RPBE": {"on_each_member's_sign": {"agree": 0, "disagree": 0, "too_close_to_tell": 27}, "on_each_pair's_order": {"agree": 0, "disagree": 0, "too_close_to_tell": 351}}, "all methods": {"on_each_member's_sign": {"agree": 0, "disagree": 0, "too_close_to_tell": 27}, "on_each_pair's_order": {"agree": 0, "disagree": 0, "too_close_to_tell": 351}}, "r²SCAN+rVV10 against rev-vdW-DF2": {"on_each_member's_sign": {"agree": 0, "disagree": 0, "too_close_to_tell": 27}, "on_each_pair's_order": {"agree": 0, "disagree": 0, "too_close_to_tell": 351}, "mean_difference": 0.0, "mean_absolute_difference_as_percent_of_the_mean_size": null, "mean_absolute_difference_in_changes_between_members_as_percent_of_their_mean_size": null}, "optB88-vdW against rev-vdW-DF2": {"on_each_member's_sign": {"agree": 0, "disagree": 0, "too_close_to_tell": 27}, "on_each_pair's_order": {"agree": 0, "disagree": 0, "too_close_to_tell": 351}, "mean_difference": 0.0, "mean_absolute_difference_as_percent_of_the_mean_size": null, "mean_absolute_difference_in_changes_between_members_as_percent_of_their_mean_size": null}, "RPBE against rev-vdW-DF2": {"on_each_member's_sign": {"agree": 0, "disagree": 0, "too_close_to_tell": 27}, "on_each_pair's_order": {"agree": 0, "disagree": 0, "too_close_to_tell": 351}, "mean_difference": 0.0, "mean_absolute_difference_as_percent_of_the_mean_size": null, "mean_absolute_difference_in_changes_between_members_as_percent_of_their_mean_size": null}}}]}